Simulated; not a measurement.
{"formula": "Fr2MoO2S2", "space_group": "C2/c", "property": "relaxed structure and formation energy", "method": {"name": "r²SCAN+rVV10", "program": "dft", "known_error": "On compounds with a large volume per atom in our tests, it missed measured formation enthalpies by 0.06 eV per atom and volumes by 1.7% on average."}, "notes": ["A learned potential took the relaxation's first steps, and DFT finished it. No distortion of lower symmetry was looked for, except any that an order of spins or orbitals brings, so the crystal may be unstable against one.", "The values with spin–orbit coupling rest on a further run, with no atom moved. All the others leave it out.", "The hull is built from a list of measured and predicted phases of these elements, in the same method. Most of those were relaxed by a learned potential and then loosely by DFT, which in a few left the potential's cell as it was.", "Nearly all the compounds of Fr from which the hull is built are copies of like elements' compounds, so a missing competing phase is likelier than usual.", "Francium has no stable isotope, so this crystal is radioactive.", "The gap in r²SCAN+rVV10 is typically 20 to 30% too narrow, by our tests."], "structure": {"cell": {"a": 11.857, "b": 7.814, "c": 9.892, "beta": 117.8}, "sites": [["Fr", "8f", 0.1972, 0.0601, 0.3353], ["Mo", "4e", 0, 0.5813, 0.25], ["O", "8f", 0.1371, 0.4554, 0.3162], ["S", "8f", 0.0133, 0.2534, 0.9399]], "relaxed_in": "r²SCAN+rVV10", "before_relaxation": {"source": "a guess, made by putting other elements into another crystal's structure, with its cell estimated from like compounds, by learned potentials and a fit to DFT's volumes", "space_group": "C2/c", "cell": {"a": 12.146, "b": 7.846, "c": 10.429, "beta": 120.21}, "sites": [["Fr", "8f", 0.2049, 0.0538, 0.3341], ["Mo", "4e", 0, 0.5758, 0.25], ["O", "8f", 0.1393, 0.4474, 0.3189], ["S", "8f", 0.0175, 0.2558, 0.9359]]}}, "values": {"formation_energy_eV_per_atom": -1.719, "energy_above_hull_meV_per_atom": 0, "band_gap_eV": 2.5, "gap_is_direct": false, "least_direct_gap_eV": 2.65, "density_g_per_cm3": 5.23, "volume_Å3_per_atom": 28.95, "magnetic_order": "none", "formation_energy_with_spin_orbit_eV_per_atom": -1.72, "band_gap_with_spin_orbit_eV": 2.49, "least_direct_gap_with_spin_orbit_eV": 2.64, "dimensions_of_bonding": 3, "is_polar": false, "nearest_neighbours_Å": {"Mo–O": 1.75, "Mo–S": 2.22, "Fr–O": 3.07}, "neighbours": {"Fr": "3 O (1 at 3.07, 1 at 3.09 and 1 at 3.16 Å) and 5 S at 3.65 to 3.92 Å [1 more S at 4.32 Å]", "Mo": "2 O at 1.75 Å (111° apart) and 2 S at 2.22 Å [MoO₂S₂ tetrahedron]", "O": "1 Mo at 1.75 Å and 3 Fr (1 at 3.07, 1 at 3.09 and 1 at 3.16 Å)", "S": "1 Mo at 2.22 Å and 5 Fr at 3.65 to 3.92 Å"}, "lowest_mixture_of_other_formulas": [{"formula": "Fr2MoO4", "space_group": "Pnma", "share_of_atoms": 0.5, "formation_energy_eV_per_atom": -2.278, "structure_is_by_analogy": true}, {"formula": "Fr2MoS4", "space_group": "Pnma", "share_of_atoms": 0.5, "formation_energy_eV_per_atom": -1.15, "structure_is_by_analogy": true}], "energy_above_that_mixture_meV_per_atom": -5}, "notes_on_the_results": {"notes": ["The formation energy is relative to bcc Fr (a calculated form, as the solid has never been made), bcc Mo, O₂ molecules and orthorhombic S₈.", "Another structure of this formula, one built by analogy with a form of Cs₂MoO₂S₂, in space group Pbcn, lies 2 meV per atom above the crystal, which counts as a tie, and has nearly the same volume.", "The relaxed crystal is itself among the listed phases, one built by analogy with a form of Cs₂MoO₂S₂.", "No moments survive from a start with parallel spins.", "The band gap is indirect, from Γ to a point near k = (0, 0.53, 0). The least direct gap lies at a point near k = (1, 0.19, 0). Here k is in the reciprocal axes of the conventional cell."]}, "run_times": {"relaxation_and_ground_state": ["The learned potential PET-MAD, first guess at the structure, which DFT may not use (14 atoms): 12 s on 4 vCPUs (AMD EPYC).", "r²SCAN+rVV10 single point, 2 runs (14 atoms): 23 s (100 k-points) and 56 s (30 k-points, spin-polarised) on 16 vCPUs (Intel Xeon).", "r²SCAN+rVV10 single point (14 atoms, 18 k-points): 43 s on 4 vCPUs (Intel Xeon).", "r²SCAN+rVV10 relaxation (14 atoms, 30 k-points, 7 steps): 2.1 min on 16 vCPUs (Intel Xeon).", "r²SCAN+rVV10 single point with band energies, 3 runs (14 atoms, 30 k-points): from 24 s (bands at 73 k-points) to 32 s (bands at 45 k-points) on 16 vCPUs (Intel Xeon), summing to 80 s.", "r²SCAN+rVV10+SOC single point with band energies (14 atoms, 18 k-points, bands at 11 k-points): 81 s on 16 vCPUs (Intel Xeon).", "Together these used 1.7 vCPU-hours."]}}